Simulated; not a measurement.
{"formula": "Zr3Ti2Ni3", "space_group": "P6_3/mcm", "property": "magnetic ground state among collinear orders", "method": {"name": "r²SCAN", "program": "dft", "known_error": "On metals with no moment on V to Ni or in an f shell in our tests, it told rightly whether a magnet has a net moment or is an antiferromagnet in 4 of 7, gave moments to 7 of 18 that have no magnetic order, and made weak magnets' moments several times too large. Its competing phases and elements may have used any of our builds. Put on one zero, their energies agreed within 0.13 meV per atom in nine of ten, but about one magnetic run in fifty ended in another state."}, "notes": ["The moments are spins alone, and a site's is that within a sphere whose radius is about 0.4 of its atom's shortest bond."], "caution": "Some of these results are doubtful; see the notes after them.", "structure": {"cell": {"a": 7.861, "c": 4.949}, "sites": [["Zr", "6g", 0.2565, 0, 0.25], ["Ti", "4d", "1/3", "2/3", 0], ["Ni", "6g", 0.5889, 0, 0.25]], "relaxed_in": "r²SCAN", "starting_structure": "a guess, made by putting other elements into another crystal's structure, and relaxing or resizing it with learned potentials"}, "values": {"magnetic_order": "antiferromagnetic", "kind_of_order_is_decided_in_this_method": true, "net_moment_μB_per_formula_unit": 0.0, "site_moments_μB": {"Ti": [0.29, -0.29]}, "list_of_orders": [{"order": "the ground state's order (spins opposed in half of the Ti–Ti pairs at 2.47 Å and none at 4.54 Å)", "energy_meV_per_magnetic_atom": -10.0}, {"order": "no moments", "energy_meV_per_magnetic_atom": 0}, {"order": "parallel spins (0.4 μB on Ti)", "energy_meV_per_magnetic_atom": 10.7}, {"order": "spins opposed in none of the Ti–Ti pairs at 2.47 Å and all at 4.54 Å", "energy_meV_per_magnetic_atom": 13.3}]}, "ground_state": {"method": "r²SCAN", "program": "dft", "energy_above_hull_meV_per_atom": 24}, "notes_on_the_results": {"notes": ["By their coarse meshes of k-points, the list's energies can be several meV off.", "Spins are opposed in half of the Ti–Ti pairs at 2.47 Å. The spins form (001) layers 2.5 Å apart, two up and two down. DFT often gives a metal weak moments that the real one lacks, so this one's may not be real.", "This is the lowest state found from ten collinear starts. The list's distances and energies, per Ti, are from rougher runs with fewer k-points, on the structure relaxed from parallel spins. With the two compared states relaxed and with the full k-points, this state lies 7.7 meV per Ti below parallel spins."]}}